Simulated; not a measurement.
{"formula": "LaPt3Al5", "space_group": "Pnma", "property": "plasma frequency and Fermi velocity", "method": {"name": "r²SCAN", "program": "The DFT code and BoltzTraP2 26.3.1", "known_error": "In our tests on 28 metals, its plasma frequencies missed the measured ones by 13% in the median and were mostly too high, most of all in the magnets Fe and FeSn, at 1.7 and 2.6 times the measured."}, "notes": ["BoltzTraP2 interpolated the bands from 2925 irreducible k-points. The sums over the Fermi surface are at 300 K, without spin–orbit coupling. The plasma frequency is Drude's, unscreened. All electrons are taken to have one mean free path λ, which isn't calculated. Correlations that make electrons heavier are left out."], "structure": {"cell": {"a": 20.695, "b": 4.162, "c": 7.359}, "sites": [["La", "4c", 0.1399, 0.25, 0.1156], ["Pt", "4c", 0.2367, 0.25, 0.6121], ["Pt", "4c", 0.4158, 0.25, 0.9227], ["Pt", "4c", 0.4287, 0.25, 0.3356], ["Al", "4c", 0.0172, 0.25, 0.3884], ["Al", "4c", 0.1165, 0.25, 0.6443], ["Al", "4c", 0.2908, 0.25, 0.9216], ["Al", "4c", 0.2998, 0.25, 0.3062], ["Al", "4c", 0.4926, 0.25, 0.6319]], "relaxed_in": "r²SCAN", "starting_structure": "a guess, made by putting other elements into another crystal's structure, and relaxing or resizing it with learned potentials"}, "values": {"plasma_frequency_eV": 4.09, "rms_fermi_velocity_1e5_m_per_s": 5.66, "resistivity_times_mean_free_path_1e-16_ohm_m2": 17.7, "lowest_plasma_frequency_eV": 2.79, "highest_plasma_frequency_eV": 5.89, "resistivity_times_mean_free_path_along_best_axis_1e-16_ohm_m2": 9.23, "resistivity_times_mean_free_path_along_worst_axis_1e-16_ohm_m2": 33.3}, "ground_state": {"method": "r²SCAN", "program": "dft", "energy_above_hull_meV_per_atom": 0, "magnetic_order": "none"}, "notes_on_the_results": {"notes": ["The plasma frequency is 5.89 eV along b, 2.79 along a and 2.79 along c, with a root mean square of 4.09. On their own k-mesh, these sums have 0.35 states per eV and atom at the Fermi level.", "The resistivity times λ is 9.23 × 10⁻¹⁶ Ω m² along b, 32.5 along c and 33.3 along a, with a harmonic mean of 17.7."]}, "run_times": {"this_property": ["r²SCAN single point with band energies, 18 runs (36 atoms, 80 k-points): from 32 s (bands at 36 k-points) to 3.3 min (bands at 488 k-points) on 16 vCPUs, summing to 31 min.", "BoltzTraP2, band interpolation and Boltzmann transport, 6 runs (36 atoms, 18 bands): from 4 s (170 irreducible k-points) to 73 s (2,925 irreducible k-points) on 4 vCPUs (AMD EPYC), summing to 1.7 min.", "Together these used 8.4 vCPU-hours."]}}